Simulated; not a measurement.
{"material": "I4₁md TaAs(001) on Pnma GeS(100)", "family": "metals on semiconductors and insulators", "design": {"substrate": "GeS", "film": "TaAs", "fit": 1}, "method": "One abrupt interface between two stoichiometric slabs in vacuum, at 0 K, with the film strained to the substrate. The bulk runs that line the slabs up are on that build too, but HSE06's edges are from an earlier one, and keep the places that they have there against the middle of r²SCAN+rVV10's gap. Indices are on the axes of each space group's standard setting. Each crystal was relaxed beforehand in r²SCAN+rVV10 in VASP. The learned potential PET-MAD ranked its faces and endings, and with D3 chose the arrangement, and but for magnetic metals and some other magnets set the film's thinning and inner displacements and each slab's far face, which DFT holds as they are. On earlier builds of our DFT code (PAW, 480 eV, dipole correction), r²SCAN+rVV10 first relaxed up to 6 Å on each side of the interface, and the same atoms of each slab alone, for up to three pairs of endings. The reported pair is the one that then had the highest work of separation less the cost of its two cuts, which is the potential's less what the bare slabs gain in DFT. The (001) of TaAs is cut with its metal outermost. Wherever its bare slab's outer plane isn't yet wholly of As, the method starts that slab again with its outer bilayer slid and turned over, so that each Ta lies over an atom of As in the next bilayer, and each As over one of Ta. The film is then joined to the substrate again. PET-MAD, with D3, tries 48 placings of the two relaxed slabs as rigid bodies, and r²SCAN+rVV10 relaxes the best. That cell ends 0.27 J/m² above the first, so the first is reported. In the reported joined cell, TaAs's outer plane is still wholly of Ta. The other bare slab is the search's own, and may not be its lowest. Band edges are those of the unstrained bulk crystals in HSE06, plus any spin–orbit shift, lined up by the atoms' potentials in each slab's middle, and followed to the interface along any field there. The spin–orbit shifts of GeS are from r²SCAN in VASP.", "check_against_measurements": {"summary": "The barriers were compared with published measurements on 249 pairs, whatever face was measured and with a pair's two barriers related by its measured gap, and were 0.45 eV off for electrons and 0.53 for holes (root mean square), with the largest misses on wide gaps. Their differences between two substrates under one metal beat predicting none, though for electrons only narrowly without the gaps of over 5 eV, but those between two metals on one substrate didn't: they were 0.44 eV off against 0.38, though 70% of those measured at 0.2 eV or more had the right sign. The works were compared with those of 62 pairs, mostly from liquid drops on ceramics or glass and then raised by 28% (the median by which the solid metals' calculated surface energies exceed their liquids' measured surface tensions), and were 0.76 J/m² too high on average, most of all on nitrides, SiC and diamond, and their differences were worse than predicting none (1.04 against 0.54 J/m²). The dipole is unchecked. Where two metals' barriers were calculated to differ by 0.65 eV or more, the measured difference was typically a third of that, so a ranking of metals is the calculation's, and may not hold in real contacts. The 25 electron barriers that were calculated at 0.6 eV or less, with 1.5 eV or more for holes, were 0.5 eV too low on average. About a fifth of the library was added after this comparison: most of its magnets, ordered alloys and semimetals, every crystal of over 24 atoms, and those with Pr, Nd or a noble gas. Eleven electron barriers with those metals, seven of them Cr's, were then 0.77 eV off, or 0.43 without Cr on BN, which was 2.2 eV too low. Three more were stopped unfinished.", "properties": {"electron barrier": {"bar": "missed, with an error in a change of substrate of 0.63 eV, against a bar of 0.40 and 1.31 for predicting no change", "least_change_taken_as_resolved": "0.65 eV"}, "hole barrier": {"bar": "missed, with an error in a change of substrate of 0.80 eV, against a bar of 0.40 and 1.71 for predicting no change", "least_change_taken_as_resolved": "0.8 eV"}}, "failed": {"a barrier's change between two metals on one substrate": "an error of 0.44 eV, against a bar of 0.40 and 0.38 for predicting no change", "work of separation": "an error in a change of 1.04 J/m², against a bar of 0.45 and 0.54 for predicting no change"}}, "known_limit": "Against measurements of liquid metals on crystals with a gap, this method's works of separation did worse than predicting no change. They are those of ideal, clean faces, and can be many times the measured ones, above all on diamond, SiC and nitrides.", "warnings": ["Nothing tests how far the two crystals would react in time, or whether this interface could be grown. Other faces, endings or oxygen contents can give very different values."], "caution": "Some of these results are doubtful; see the notes after them.", "substrate": {"formula": "GeS", "space_group": "Pnma", "lattice_lengths_A": [10.519, 3.602, 4.409], "face": "(100)", "cells_in_the_ending": 1, "outer_planes_before_relaxing": "GeS, GeS at 2.5 Å", "on_the_relaxed_bare_face": "each element's outermost atom lies at a depth of 0.0 Å for Ge and 0.3 Å for S", "hse06_gap_eV": 1.69, "r2scan_rvv10_gap_without_spin_orbit_coupling_eV": 1.31, "spin_orbit_coupling_included": true, "bare_ionisation_energy_eV": 5.16, "bare_electron_affinity_eV": 3.47}, "film": {"formula": "TaAs", "space_group": "I4_1md", "lattice_lengths_A": [3.437, 3.437, 11.67], "face": "(001)", "cells_in_the_ending": 1, "outer_planes_before_relaxing": "Ta, As at 1.0 Å, Ta at 2.9 Å", "on_the_relaxed_bare_face": "each element's outermost atom lies at a depth of 0.0 Å for As and 1.1 Å for Ta", "note": "The lattice lengths are the unstrained crystal's, and the bare levels the strained film's.", "bare_work_function_eV": 4.31}, "fit": "4 cells of TaAs(001) on 3 of GeS(100), with [010] along [010], in 47.6 Å² and 92 atoms; the film is strained by +4.8% and −3.8% in the plane and −0.2% along its normal", "values": {"electron_barrier_eV": 0.44, "hole_barrier_eV": 1.25, "work_of_separation_J_per_m2": 0.7, "shortest_distance_across_A": 2.47, "interface_dipole_eV": 0.4}, "standard_errors": {}, "definitions": {"electron_barrier_eV": "The substrate's conduction edge less the Fermi level.", "hole_barrier_eV": "The Fermi level less the substrate's valence edge.", "work_of_separation_J_per_m2": "The energy to part the interface into two relaxed slabs, with the film still strained.", "shortest_distance_across_A": "The shortest distance between an atom of the substrate and one of the film.", "interface_dipole_eV": "How far joining raises the film's levels against the substrate's, from where a common vacuum level puts them."}, "search": ["the learned potential PET-MAD, with D3's dispersion, relaxed 32 placings, and has a work of separation of 2.82 J/m² for this one, against its own bare slabs", "GeS ends, before relaxing and in one cell of its face, in GeS, GeS at 2.5 Å", "TaAs ends, before relaxing and in one cell of its face, in Ta, As at 1.0 Å, Ta at 2.9 Å"], "other_endings": [], "bonding": "shortest distance across 2.47 Å (Ta–S, the film's atom first); contacts within 1.17 times their covalent radii and 0.7 Å of both atoms' shortest: Ta–S 12.6 per nm² at 2.47–2.98 Å, Ta–Ge 12.6 per nm² at 2.63–2.76 Å", "structure": {"cell_A": [[3.602, 0.0, 0.0], [0.0, 13.228, 0.0], [0.0, 0.0, 50.4]], "symbols": "Ge S S Ge Ge S S Ge Ge S S Ge Ge S S Ge Ge S S Ge Ge S S Ge Ge S S Ge Ge S S Ge Ge S S Ge Ge S S Ge Ge S S Ge Ge S S Ge Ge S S Ge Ge S S Ge Ge S S Ge As Ta As Ta As Ta As Ta As Ta As Ta As Ta As Ta As Ta As Ta As Ta As Ta As Ta As Ta As Ta As Ta", "substrate_atoms": 60, "positions_from_the_learned_potential_A": [[2.7, 2.65, 7.54], [0.9, 4.25, 7.85], [2.7, 2.06, 9.88], [0.9, 0.46, 10.18], [2.7, 3.83, 12.9], [0.9, 2.24, 13.2], [2.7, 0.03, 15.27], [0.9, 1.63, 15.57], [2.7, 2.78, 18.16], [0.9, 4.38, 18.46], [2.7, 2.17, 20.53], [0.9, 0.58, 20.82], [2.7, 3.83, 23.42], [0.9, 2.24, 23.72], [2.7, 0.03, 25.79], [0.9, 1.63, 26.08], [2.69, 3.21, 28.22], [0.9, 4.68, 28.95], [0.93, 2.16, 31.39], [0.92, 13.04, 31.38], [2.7, 7.06, 7.54], [0.9, 8.66, 7.85], [2.7, 6.47, 9.88], [0.9, 4.87, 10.18], [2.7, 8.24, 12.9], [0.9, 6.64, 13.2], [2.7, 4.44, 15.27], [0.9, 6.03, 15.57], [2.7, 7.19, 18.16], [0.9, 8.79, 18.46], [2.7, 6.58, 20.53], [0.9, 4.99, 20.82], [2.7, 8.24, 23.42], [0.9, 6.64, 23.72], [2.7, 4.44, 25.79], [0.9, 6.03, 26.08], [2.7, 7.17, 28.33], [0.9, 8.75, 28.77], [2.7, 7.01, 31.15], [0.91, 4.52, 31.41], [2.7, 11.46, 7.54], [0.9, 13.07, 7.85], [2.7, 10.87, 9.88], [0.9, 9.28, 10.18], [2.7, 12.65, 12.9], [0.9, 11.05, 13.2], [2.7, 8.85, 15.27], [0.9, 10.44, 15.57], [2.7, 11.6, 18.16], [0.9, 13.2, 18.46], [2.7, 10.99, 20.53], [0.9, 9.4, 20.82], [2.7, 12.65, 23.42], [0.9, 11.05, 23.72], [2.7, 8.85, 25.79], [0.9, 10.44, 26.08], [2.69, 11.44, 28.5], [0.9, 12.97, 29.01], [2.71, 10.6, 31.1], [0.92, 8.8, 31.12], [2.73, 3.82, 42.86], [0.93, 2.16, 41.86], [2.73, 5.47, 39.91], [0.93, 3.82, 38.97], [0.92, 5.48, 36.98], [2.72, 3.81, 36.04], [0.92, 3.84, 34.18], [2.73, 2.17, 33.27], [2.73, 0.51, 42.86], [0.93, 12.08, 41.86], [2.73, 2.17, 39.91], [0.93, 0.51, 38.97], [0.92, 2.17, 37.01], [2.72, 0.52, 36.05], [0.92, 0.49, 34.18], [2.72, 12.12, 33.08], [2.73, 10.43, 42.86], [0.93, 8.77, 41.86], [2.73, 12.09, 39.91], [0.93, 10.43, 38.97], [0.92, 12.08, 36.98], [2.72, 10.44, 35.99], [0.92, 10.44, 34.08], [2.73, 8.77, 33.16], [2.73, 7.12, 42.86], [0.93, 5.47, 41.86], [2.73, 8.78, 39.91], [0.93, 7.13, 38.97], [0.92, 8.78, 36.97], [2.72, 7.13, 36.0], [0.92, 7.13, 34.1], [2.72, 5.45, 33.1]], "relaxed_positions_A": [[2.7, 2.65, 7.54], [0.9, 4.25, 7.85], [2.7, 2.06, 9.88], [0.9, 0.46, 10.18], [2.7, 3.83, 12.9], [0.9, 2.24, 13.2], [2.7, 0.03, 15.27], [0.9, 1.63, 15.57], [2.7, 2.78, 18.16], [0.9, 4.38, 18.46], [2.7, 2.17, 20.53], [0.9, 0.58, 20.82], [2.7, 3.83, 23.42], [0.9, 2.24, 23.72], [2.7, 0.03, 25.79], [0.9, 1.63, 26.08], [2.69, 2.79, 28.63], [0.89, 4.4, 28.97], [0.97, 2.11, 31.48], [0.9, 13.04, 31.38], [2.7, 7.06, 7.54], [0.9, 8.66, 7.85], [2.7, 6.47, 9.88], [0.9, 4.87, 10.18], [2.7, 8.24, 12.9], [0.9, 6.64, 13.2], [2.7, 4.44, 15.27], [0.9, 6.03, 15.57], [2.7, 7.19, 18.16], [0.9, 8.79, 18.46], [2.7, 6.58, 20.53], [0.9, 4.99, 20.82], [2.7, 8.24, 23.42], [0.9, 6.64, 23.72], [2.7, 4.44, 25.79], [0.9, 6.03, 26.08], [2.71, 6.96, 28.67], [0.91, 8.63, 28.86], [2.7, 6.94, 31.19], [0.89, 4.45, 31.36], [2.7, 11.46, 7.54], [0.9, 13.07, 7.85], [2.7, 10.87, 9.88], [0.9, 9.28, 10.18], [2.7, 12.65, 12.9], [0.9, 11.05, 13.2], [2.7, 8.85, 15.27], [0.9, 10.44, 15.57], [2.7, 11.6, 18.16], [0.9, 13.2, 18.46], [2.7, 10.99, 20.53], [0.9, 9.4, 20.82], [2.7, 12.65, 23.42], [0.9, 11.05, 23.72], [2.7, 8.85, 25.79], [0.9, 10.44, 26.08], [2.69, 11.46, 28.5], [0.89, 12.98, 29.02], [2.69, 10.64, 30.94], [0.92, 8.93, 31.12], [2.73, 3.75, 42.92], [0.93, 2.09, 41.93], [2.73, 5.4, 39.97], [0.93, 3.75, 39.03], [0.93, 5.42, 37.04], [2.73, 3.76, 36.09], [0.93, 3.77, 34.22], [2.74, 2.09, 33.32], [2.73, 0.44, 42.92], [0.93, 12.01, 41.93], [2.73, 2.1, 39.97], [0.93, 0.45, 39.03], [0.93, 2.1, 37.05], [2.73, 0.43, 36.08], [0.93, 0.39, 34.21], [2.72, 12.03, 33.03], [2.73, 10.36, 42.92], [0.93, 8.71, 41.93], [2.73, 12.02, 39.97], [0.93, 10.37, 39.03], [0.93, 12.0, 37.04], [2.73, 10.37, 36.02], [0.93, 10.36, 34.09], [2.74, 8.67, 33.17], [2.73, 7.05, 42.92], [0.93, 5.4, 41.93], [2.73, 8.71, 39.97], [0.93, 7.06, 39.03], [0.93, 8.71, 37.02], [2.73, 7.06, 36.01], [0.93, 7.03, 34.11], [2.72, 5.36, 33.08]], "largest_force_eV_per_A": 0.075}, "notes_on_the_results": {"warnings": ["TaAs has few states at its Fermi level, which its faces, strain or doping can therefore move, and it's calculated without spin–orbit coupling.", "The joined cell has rearranged, moving an atom of S in GeS by 1.9 Å, and another search could end elsewhere.", "Alone, the slab of TaAs has rearranged, moving an atom of Ta by 2.1 Å. Its bare levels are that slab's, and the work is measured against it.", "The new slab is one more start, and not a search of the face's reconstructions, and the second joined cell is one more placing. A lower joined cell would have a higher work, and could have another line-up and dipole. The comparison with measurements had each search's own bare slabs and joined cell, so it doesn't test a work that is found this way."]}, "run_times": ["structure search with the learned potential PET-MAD and D3 (92 atoms): 181 s on 16 vCPUs (AMD EPYC).", "r²SCAN+rVV10 potentials and edges of a bulk crystal in our DFT code (8 atoms): 6 s on 16 vCPUs (Intel Xeon).", "HSE06 band edges of a bulk crystal in our DFT code (8 atoms): 6 s on 16 vCPUs (AMD EPYC).", "r²SCAN+rVV10 relaxation of a slab in our DFT code, 3 runs (32 to 92 atoms): 66 to 1,026 s each on 16 vCPUs (AMD EPYC, Intel Xeon).", "r²SCAN+rVV10 single point of a slab in our DFT code, 2 runs (60 to 92 atoms): 150 to 438 s each on 60 vCPUs (Intel Xeon).", "r²SCAN+rVV10 single point of a slab in our DFT code (32 atoms): 63 s on 16 vCPUs (Intel Xeon).", "r²SCAN+rVV10 single point of a slab in our DFT code, 3 runs (60 to 92 atoms): 85 to 384 s each on 32 vCPUs (AMD EPYC, Intel Xeon).", "r²SCAN+rVV10 single point of a slab in our DFT code, 2 runs (32 atoms): 71 to 95 s each on 8 vCPUs (AMD EPYC).", "potentials and band edges of a bulk crystal in our DFT code, in r²SCAN+rVV10 (8 atoms): 5 s on 16 vCPUs (Intel Xeon).", "r²SCAN+rVV10 relaxation of a slab in our DFT code (32 atoms): 59 s on 8 vCPUs (AMD EPYC).", "search of a film's placings with the learned potential PET-MAD and D3 (92 atoms): 41 s on 16 vCPUs (Intel Xeon).", "r²SCAN+rVV10 relaxation of a slab in our DFT code (92 atoms): 326 s on 16 vCPUs (Intel Xeon).", "HSE06 band edges of GeS, at listed points and over the zone, in our DFT code (8 atoms): 12 s on 16 vCPUs (AMD EPYC)."]}